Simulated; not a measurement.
{"material": "Pm-3m NiAl(110) on Pm-3m PbTiO₃(100)", "family": "metals on semiconductors and insulators", "design": {"substrate": "PbTiO3 Pm-3m", "film": "NiAl", "fit": 1}, "method": "One abrupt interface between two stoichiometric slabs in vacuum, at 0 K, with the film strained to the substrate. Indices are on the axes of each space group's standard setting. Each crystal was relaxed beforehand in r²SCAN+rVV10 in VASP. The learned potential PET-MAD ranked its faces and endings, and with D3 chose the arrangement, and but for magnetic metals and some other magnets set the film's thinning and inner displacements and each slab's far face, which DFT holds as they are. r²SCAN+rVV10 in our DFT code (PAW, 480 eV, dipole correction) relaxed up to 6 Å on each side of the interface, and the same atoms of each slab alone, for up to three pairs of endings. The values are those of the pair with the highest work of separation less the cost of its two cuts, which is the potential's less what the bare slabs gain in DFT. Band edges are those of the unstrained bulk crystals in HSE06, plus any spin–orbit shift from r²SCAN in VASP, lined up by the atoms' potentials in each slab's middle, and followed to the interface along any field there.", "check_against_measurements": {"summary": "The barriers were compared with published measurements on 249 pairs, whatever face was measured and with a pair's two barriers related by its measured gap, and were 0.45 eV off for electrons and 0.53 for holes (root mean square), with the largest misses on wide gaps. Their differences between two substrates under one metal beat predicting none, though for electrons only narrowly without the gaps of over 5 eV, but those between two metals on one substrate didn't: they were 0.44 eV off against 0.38, though 70% of those measured at 0.2 eV or more had the right sign. The works were compared with those of 62 pairs, mostly from liquid drops on ceramics or glass and then raised by 28% (the median by which the solid metals' calculated surface energies exceed their liquids' measured surface tensions), and were 0.76 J/m² too high on average, most of all on nitrides, SiC and diamond, and their differences were worse than predicting none (1.04 against 0.54 J/m²). The dipole is unchecked. Where two metals' barriers were calculated to differ by 0.65 eV or more, the measured difference was typically a third of that, so a ranking of metals is the calculation's, and may not hold in real contacts. The 25 electron barriers that were calculated at 0.6 eV or less, with 1.5 eV or more for holes, were 0.5 eV too low on average. About a fifth of the library was added after this comparison: most of its magnets, ordered alloys and semimetals, every crystal of over 24 atoms, and those with Pr, Nd or a noble gas. Eleven electron barriers with those metals, seven of them Cr's, were then 0.77 eV off, or 0.43 without Cr on BN, which was 2.2 eV too low. Three more were stopped unfinished.", "properties": {"electron barrier": {"bar": "missed, with an error in a change of substrate of 0.63 eV, against a bar of 0.40 and 1.31 for predicting no change", "least_change_taken_as_resolved": "0.65 eV"}, "hole barrier": {"bar": "missed, with an error in a change of substrate of 0.80 eV, against a bar of 0.40 and 1.71 for predicting no change", "least_change_taken_as_resolved": "0.8 eV"}}, "failed": {"a barrier's change between two metals on one substrate": "an error of 0.44 eV, against a bar of 0.40 and 0.38 for predicting no change", "work of separation": "an error in a change of 1.04 J/m², against a bar of 0.45 and 0.54 for predicting no change"}}, "known_limit": "Against measurements of liquid metals on crystals with a gap, this method's works of separation did worse than predicting no change. They are those of ideal, clean faces, and can be many times the measured ones, above all on diamond, SiC and nitrides.", "warnings": ["Nothing tests how far the two crystals would react in time, or whether this interface could be grown. Other faces, endings or oxygen contents can give very different values."], "caution": "Some of these results are doubtful; see the notes after them.", "substrate": {"formula": "PbTiO3", "space_group": "Pm-3m", "lattice_lengths_A": [3.93, 3.93, 3.93], "face": "(100)", "cells_in_the_ending": 1, "outer_planes_before_relaxing": "TiO₂, PbO at 2.0 Å", "on_the_relaxed_bare_face": "each element's outermost atom lies at a depth of 0.0 Å for O, 0.1 Å for Ti and 1.8 Å for Pb", "hse06_gap_eV": 2.71, "r2scan_rvv10_gap_without_spin_orbit_coupling_eV": 1.91, "spin_orbit_coupling_included": true, "bare_ionisation_energy_eV": 6.34, "bare_electron_affinity_eV": 3.63}, "film": {"formula": "NiAl", "space_group": "Pm-3m", "lattice_lengths_A": [2.857, 2.857, 2.857], "face": "(110)", "cells_in_the_ending": 1, "outer_planes_before_relaxing": "NiAl, NiAl at 2.0 Å", "on_the_relaxed_bare_face": "each element's outermost atom lies at a depth of 0.0 Å for Al and 0.2 Å for Ni", "note": "The lattice lengths are the unstrained crystal's, and the bare levels the strained film's.", "bare_work_function_eV": 4.89}, "fit": "4 cells of NiAl(110) on 3 of PbTiO₃(100), with [001] along [011], in 46.3 Å² and 123 atoms; the film is strained by +3.1% and −2.8% in the plane and +0.6% along its normal", "values": {"electron_barrier_eV": 0.24, "hole_barrier_eV": 2.47, "work_of_separation_J_per_m2": 1.39, "shortest_distance_across_A": 1.9, "interface_dipole_eV": 1.02}, "standard_errors": {"electron_barrier_eV": 0.2, "hole_barrier_eV": 0.2, "interface_dipole_eV": 0.2}, "definitions": {"electron_barrier_eV": "The substrate's conduction edge less the Fermi level.", "hole_barrier_eV": "The Fermi level less the substrate's valence edge.", "work_of_separation_J_per_m2": "The energy to part the interface into two relaxed slabs, with the film still strained.", "shortest_distance_across_A": "The shortest distance between an atom of the substrate and one of the film.", "interface_dipole_eV": "How far joining raises the film's levels against the substrate's, from where a common vacuum level puts them.", "standard_errors": "Rough allowances for tied endings, a field in a slab, charge in r²SCAN's bands or a semimetal's gap on the k-mesh. They aren't statistical, and leave out the method's own error."}, "search": ["the learned potential PET-MAD, with D3's dispersion, relaxed 32 placings of 2 pairs of endings, and has a work of separation of 1.42 J/m² for this one", "PbTiO₃ ends, before relaxing and in one cell of its face, in TiO₂, PbO at 2.0 Å", "NiAl ends, before relaxing and in one cell of its face, in NiAl, NiAl at 2.0 Å"], "other_endings": ["in the same DFT with PbTiO₃ ending in PbO, TiO₂ at 2.0 Å, which ranks 0.54 J/m² behind: electron barrier 0.42 eV, hole barrier 2.29 eV, dipole +1.97 eV and work of separation 0.84 J/m², with a bare ionisation energy of 5.21 eV for PbTiO₃ and Al–O nearest across (its joined cell's furthest atom, of Al, moved 0.72 Å; less sure, for charge in r²SCAN's own bands)"], "bonding": "shortest distance across 1.90 Å (Al–O, the film's atom first); contacts within 1.17 times their covalent radii and 0.7 Å of both atoms' shortest: Al–O 8.6 per nm² at 1.90–1.91 Å, Ni–Ti 6.5 per nm² at 2.41–2.86 Å", "structure": {"cell_A": [[3.93, 3.93, 0.0], [-7.859, 3.93, 0.0], [0.0, 0.0, 44.8]], "symbols": "Pb O Ti O O Pb O Ti O O Pb O Ti O O Pb O Ti O O Pb O Ti O O Pb O Ti O O Pb O Ti O O Pb O Ti O O Pb O Ti O O Pb O Ti O O Pb O Ti O O Pb O Ti O O Pb O Ti O O Pb O Ti O O Pb O Ti O O Ni Al Ni Al Ni Al Ni Al Ni Al Ni Al Ni Al Ni Al Ni Al Ni Al Ni Al Ni Al Ni Al Ni Al Ni Al Ni Al Ni Al Ni Al Ni Al Ni Al Ni Al Ni Al Ni Al Ni Al", "substrate_atoms": 75, "positions_from_the_learned_potential_A": [[-3.49, 3.98, 7.31], [-2.1, 5.89, 7.3], [-1.84, 5.92, 9.17], [-3.97, 5.86, 9.22], [-2.09, 3.92, 9.18], [-3.72, 3.96, 11.23], [-2.05, 5.88, 11.19], [-1.96, 5.89, 13.15], [-3.93, 5.89, 13.15], [-1.96, 3.93, 13.15], [-3.93, 3.93, 15.12], [-1.96, 5.89, 15.12], [-1.96, 5.89, 17.08], [-3.93, 5.89, 17.08], [-1.96, 3.93, 17.08], [-3.93, 3.93, 19.05], [-1.96, 5.89, 19.05], [-2.01, 5.84, 20.98], [-3.92, 5.97, 21.0], [-1.93, 3.96, 21.08], [-4.15, 3.92, 22.96], [-2.09, 6.13, 22.95], [-1.94, 5.71, 24.78], [-3.77, 5.89, 25.29], [-1.97, 3.92, 24.57], [-7.42, 3.98, 7.31], [1.83, 1.96, 7.3], [-5.77, 5.92, 9.17], [-0.04, 1.93, 9.22], [-6.02, 3.92, 9.18], [-7.65, 3.96, 11.23], [1.88, 1.95, 11.19], [-5.89, 5.89, 13.15], [0.0, 1.96, 13.15], [-5.89, 3.93, 13.15], [0.0, 0.0, 15.12], [-5.89, 5.89, 15.12], [-5.89, 5.89, 17.08], [0.0, 1.96, 17.08], [-5.89, 3.93, 17.08], [0.0, 0.0, 19.05], [-5.89, 5.89, 19.05], [-5.93, 5.85, 20.93], [0.05, 2.02, 20.99], [-5.83, 3.98, 20.99], [-4.09, 7.69, 22.99], [-5.79, 6.0, 23.18], [-5.97, 5.82, 25.21], [-0.0, 2.13, 25.21], [-5.72, 3.92, 25.21], [0.44, 3.98, 7.31], [-2.1, 1.96, 7.3], [-1.84, 1.99, 9.17], [-0.04, 5.86, 9.22], [1.84, 3.92, 9.18], [0.21, 3.96, 11.23], [-2.05, 1.95, 11.19], [-1.96, 1.96, 13.15], [-0.0, 5.89, 13.15], [1.96, 3.93, 13.15], [0.0, 3.93, 15.12], [-1.96, 1.96, 15.12], [-1.96, 1.96, 17.08], [-0.0, 5.89, 17.08], [1.96, 3.93, 17.08], [0.0, 3.93, 19.05], [-1.96, 1.96, 19.05], [-2.02, 1.91, 20.99], [-3.9, 1.99, 21.08], [2.03, 3.94, 21.0], [-0.01, 3.69, 22.96], [-1.73, 1.85, 22.95], [-2.15, 1.98, 24.78], [-0.01, 5.89, 24.56], [1.97, 4.08, 25.29], [-1.37, 1.56, 37.38], [-3.83, 2.05, 37.5], [-2.85, 3.03, 35.38], [1.57, 4.51, 35.44], [-1.38, 1.56, 33.39], [-3.83, 2.05, 33.38], [-2.85, 3.04, 31.31], [1.56, 4.52, 31.34], [-1.37, 1.57, 29.26], [-3.82, 2.05, 29.3], [-2.81, 3.0, 27.35], [1.62, 4.41, 27.13], [-2.35, 6.47, 37.38], [-4.81, 6.96, 37.5], [-7.76, 4.01, 35.38], [-3.34, 5.49, 35.44], [-2.36, 6.47, 33.39], [-4.81, 6.96, 33.38], [-7.76, 4.01, 31.41], [-3.33, 5.48, 31.34], [-2.35, 6.47, 29.26], [-4.8, 6.97, 29.44], [-7.73, 4.05, 27.6], [-3.43, 5.53, 27.13], [0.59, 3.52, 37.38], [-1.86, 4.02, 37.5], [-0.88, 5.0, 35.38], [-0.39, 2.54, 35.44], [0.59, 3.52, 33.39], [-1.87, 4.01, 33.38], [-0.88, 5.0, 31.32], [-0.4, 2.55, 31.34], [0.57, 3.53, 29.24], [-1.87, 4.02, 29.29], [-0.92, 5.04, 27.35], [-0.36, 2.54, 27.05], [-4.32, 4.5, 37.38], [-6.78, 5.0, 37.5], [-5.8, 5.98, 35.38], [-5.3, 3.52, 35.44], [-4.32, 4.51, 33.39], [-6.78, 5.0, 33.38], [-5.79, 5.98, 31.41], [-5.29, 3.51, 31.34], [-4.31, 4.49, 29.24], [-6.79, 4.99, 29.48], [-5.82, 5.95, 27.63], [-5.31, 3.56, 27.05]], "relaxed_positions_A": [[-3.49, 3.98, 7.31], [-2.1, 5.89, 7.3], [-1.84, 5.92, 9.17], [-3.97, 5.86, 9.22], [-2.09, 3.92, 9.18], [-3.72, 3.96, 11.23], [-2.05, 5.88, 11.19], [-1.96, 5.89, 13.15], [-3.93, 5.89, 13.15], [-1.96, 3.93, 13.15], [-3.93, 3.93, 15.12], [-1.96, 5.89, 15.12], [-1.96, 5.89, 17.08], [-3.93, 5.89, 17.08], [-1.96, 3.93, 17.08], [-3.93, 3.93, 19.05], [-1.96, 5.89, 19.05], [-2.02, 5.85, 21.0], [-3.91, 5.96, 20.98], [-1.93, 3.96, 21.09], [-4.14, 3.92, 22.96], [-2.1, 6.14, 22.95], [-1.94, 5.7, 24.78], [-3.77, 5.86, 25.29], [-1.97, 3.92, 24.49], [-7.42, 3.98, 7.31], [1.83, 1.96, 7.3], [-5.77, 5.92, 9.17], [-0.04, 1.93, 9.22], [-6.02, 3.92, 9.18], [-7.65, 3.96, 11.23], [1.88, 1.95, 11.19], [-5.89, 5.89, 13.15], [0.0, 1.96, 13.15], [-5.89, 3.93, 13.15], [0.0, 0.0, 15.12], [-5.89, 5.89, 15.12], [-5.89, 5.89, 17.08], [0.0, 1.96, 17.08], [-5.89, 3.93, 17.08], [0.0, 0.0, 19.05], [-5.89, 5.89, 19.05], [-5.94, 5.85, 20.97], [0.05, 2.02, 20.97], [-5.83, 3.98, 20.97], [-4.1, 7.69, 23.03], [-5.79, 6.0, 23.14], [-5.99, 5.8, 25.23], [-0.02, 2.1, 25.24], [-5.75, 3.9, 25.23], [0.44, 3.98, 7.31], [-2.1, 1.96, 7.3], [-1.84, 1.99, 9.17], [-0.04, 5.86, 9.22], [1.84, 3.92, 9.18], [0.21, 3.96, 11.23], [-2.05, 1.95, 11.19], [-1.96, 1.96, 13.15], [0.0, 5.89, 13.15], [1.96, 3.93, 13.15], [0.0, 3.93, 15.12], [-1.96, 1.96, 15.12], [-1.96, 1.96, 17.08], [0.0, 5.89, 17.08], [1.96, 3.93, 17.08], [0.0, 3.93, 19.05], [-1.96, 1.96, 19.05], [-2.02, 1.91, 21.0], [-3.9, 1.99, 21.1], [2.04, 3.94, 20.98], [-0.01, 3.72, 22.96], [-1.71, 1.83, 22.95], [-2.16, 1.98, 24.78], [-0.01, 5.89, 24.48], [1.94, 4.08, 25.29], [-1.38, 1.55, 37.43], [-3.84, 2.05, 37.55], [-2.86, 3.03, 35.43], [1.57, 4.5, 35.48], [-1.38, 1.56, 33.44], [-3.84, 2.05, 33.43], [-2.86, 3.04, 31.36], [1.56, 4.51, 31.37], [-1.38, 1.56, 29.27], [-3.83, 2.04, 29.33], [-2.82, 2.99, 27.37], [1.61, 4.39, 27.14], [-2.36, 6.47, 37.43], [-4.82, 6.96, 37.55], [-7.77, 4.01, 35.43], [-3.35, 5.48, 35.48], [-2.37, 6.47, 33.44], [-4.82, 6.96, 33.43], [-7.77, 4.01, 31.47], [-3.34, 5.48, 31.37], [-2.36, 6.48, 29.27], [-4.81, 6.96, 29.48], [-7.73, 4.05, 27.63], [-3.45, 5.53, 27.14], [0.58, 3.52, 37.43], [-1.87, 4.01, 37.55], [-0.89, 4.99, 35.43], [-0.4, 2.54, 35.48], [0.58, 3.52, 33.44], [-1.87, 4.01, 33.43], [-0.88, 4.98, 31.36], [-0.41, 2.55, 31.38], [0.55, 3.54, 29.28], [-1.88, 4.02, 29.33], [-0.93, 5.04, 27.37], [-0.37, 2.53, 27.07], [-4.33, 4.5, 37.43], [-6.78, 4.99, 37.55], [-5.8, 5.98, 35.43], [-5.31, 3.52, 35.48], [-4.33, 4.5, 33.44], [-6.79, 4.99, 33.43], [-5.8, 5.98, 31.47], [-5.3, 3.51, 31.38], [-4.31, 4.47, 29.28], [-6.79, 4.99, 29.52], [-5.83, 5.95, 27.63], [-5.32, 3.55, 27.06]], "largest_force_eV_per_A": 0.019}, "notes_on_the_results": {"warnings": ["The Fermi level has reached r²SCAN's own conduction band, whose carriers hold it back, so the barriers are less sure. The edges are read just behind the relaxed atoms."]}, "run_times": ["structure search with the learned potential PET-MAD and D3 (123 atoms): 602 s on 16 vCPUs (AMD EPYC).", "r²SCAN+rVV10 potentials and edges of a bulk crystal in our DFT code (5 atoms): 7 s on 16 vCPUs (AMD EPYC).", "HSE06 band edges of a bulk crystal in our DFT code (5 atoms): 5 s on 16 vCPUs (AMD EPYC).", "r²SCAN+rVV10 relaxation of a slab in our DFT code, 5 runs (48 to 123 atoms): 33 to 550 s each on 16 vCPUs (AMD EPYC).", "r²SCAN+rVV10 single point of a slab in our DFT code, 5 runs (48 to 123 atoms): 35 to 319 s each on 16 vCPUs (AMD EPYC, Intel Xeon)."]}